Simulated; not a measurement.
{"title": "Ordered monolayers of R–NH₂ (R = octadecyl) on bare tetragonal W₂N(001), of the β-Mo₂N type", "method": "Plane-wave PAW DFT in VASP 6.6.1, at 0 K with no vibrations. rev-vdW-DF2 relaxed the structures, and r²SCAN+rVV10, optB88-vdW and BEEF-vdW are single points on those. The three vdW-DFs use VASP's recommended PAW datasets at 500 eV, and r²SCAN+rVV10 harder ones at 600 eV. The single points have real-space projectors, a dipole correction and on a metal a finer mesh of k-points than the relaxations. Smearing is Gaussian, of 0.15 eV on a metal and otherwise 0.03, and energies are extrapolated to none. At each density, rigid molecules with extended chains were packed from random starts, the learned potential PET-MAD-S with D3 relaxed and varied the best of those, and DFT relaxed the lowest few. The free molecule is the lowest of up to four conformers, with its chain extended.", "known_errors": "This kind of calculation missed our marks against measured monolayers, each of which was compared at its measured density, or else at the one with the lowest energy per molecule. For 33 layers the change of work function was off by 0.5 to 0.6 eV (69 to 87%, by the functional), mostly too negative, which is about as poor as guessing one value. Only 8 of those were measured from a clean face, and there rev-vdW-DF2 was off by 0.4 eV (56%). The tilts of 22 were off by 23° (109%), mostly too large. The thicknesses of 13 were off by 18%, and the densities of 18 by 19%, both mostly too small. The energies are unchecked. A second, harder search of 55 random layers found a packing over 0.1 eV lower for 3 of them, by up to 0.3 eV (16%). It moved their changes of work function, which depend strongly on the packing, by about 0.14 eV (12%) on average, and by up to 1.6 eV. Finer k-points moved 16 layers' energies by at most 0.02 eV (0.3% on average). The layer is a perfect crystal with at most three molecules in its cell, on a flat face. So small a cell can space the heads unevenly, which overstates a layer's crowding. A real layer has disordered chains, domains and pinholes, and may rebuild the face, as thiolates do on Cu, Ag and Au by binding adatoms. The search started from the stated form of the head, with acidic protons free to move, so another form may be lower. No barrier to forming the layer, or to its falling apart, was calculated. The energies leave out the entropy that a gas loses on binding, and any solvent, so they don't by themselves say which density forms. ", "face": {"name": "bare tetragonal W₂N(001), of the β-Mo₂N type", "made": "The slab was cut from the bulk crystal, with 4 atomic layers. The lowest 2 are held at the bulk's places. The best arrangements from annealing with the learned potential PET-MAD-S were at most 0.01 eV lower in DFT. It keeps the lattice constants of r²SCAN+rVV10, and was relaxed again in each layer's own cell.", "caveat": "This ordered crystal is a model of the cubic phase, whose N atoms are disordered.", "known_error": "The values are for the face as it was prepared, unless a doubt says otherwise. "}, "molecule": {"formula": "C₁₈H₃₉N", "smiles": "NCCCCCCCCCCCCCCCCCC", "R": "octadecyl"}, "equation": "R–NH₂ → RNH₂*", "notation": "* marks what is on the face, and a negative energy is downhill from the clean face and the gas. A tilt is from the face's normal, and the thickness runs from the clean face's highest atom to each molecule's highest, both other than H, and is averaged over the cell's molecules. The change of work function is that of the vacuum level over the face, against that under the slab.", "layers": [{"molecules_per_nm²": 5.46, "area_per_molecule_Å²": 18.3, "molecules_in_the_cell": 1, "k_points": "10×10", "energy_of_the_equation_per_molecule_eV": {"rev-vdW-DF2": -2.66, "r²SCAN+rVV10": -2.8, "optB88-vdW": -3.3, "BEEF-vdW": -1.83}, "energy_per_area_in_rev-vdW-DF2_eV_per_nm²": -14.5, "change_of_work_function_eV": {"rev-vdW-DF2": -2.56, "r²SCAN+rVV10": -2.5, "optB88-vdW": -2.54, "BEEF-vdW": -2.33}, "work_function_of_the_clean_slab_eV": {"rev-vdW-DF2": 4.23, "r²SCAN+rVV10": 3.92, "optB88-vdW": 4.23, "BEEF-vdW": 4.18}, "tilt_of_each_tail_degrees": [23], "thickness_Å": 23.2, "gauche_bonds_within_the_cell's_tails": 0, "each_molecule's_bonds_to_the_face_Å": ["N–W 2.26"], "packings_relaxed_with_the_potential": 71, "DFT's_other_packings_above_it_eV_per_molecule": [0.05, 0.06]}, {"molecules_per_nm²": 3.64, "area_per_molecule_Å²": 27.5, "molecules_in_the_cell": 2, "k_points": "5×7", "energy_of_the_equation_per_molecule_eV": {"rev-vdW-DF2": -2.85, "r²SCAN+rVV10": -2.98, "optB88-vdW": -3.46, "BEEF-vdW": -2.05}, "energy_per_area_in_rev-vdW-DF2_eV_per_nm²": -10.4, "change_of_work_function_eV": {"rev-vdW-DF2": -2.17, "r²SCAN+rVV10": -2.14, "optB88-vdW": -2.17, "BEEF-vdW": -2.16}, "work_function_of_the_clean_slab_eV": {"rev-vdW-DF2": 4.23, "r²SCAN+rVV10": 3.92, "optB88-vdW": 4.24, "BEEF-vdW": 4.18}, "tilt_of_each_tail_degrees": [52, 52], "thickness_Å": 16.2, "gauche_bonds_within_the_cell's_tails": 0, "each_molecule's_bonds_to_the_face_Å": ["N–W 2.25", "N–W 2.27"], "packings_relaxed_with_the_potential": 80, "DFT's_other_packings_above_it_eV_per_molecule": [0.0, 0.1]}], "between_the_densities": {"molecules_per_nm²_with_the_lowest_energy_per_molecule": {"rev-vdW-DF2": 3.64, "r²SCAN+rVV10": 3.64, "optB88-vdW": 3.64, "BEEF-vdW": 3.64}, "one_density_is_within_0.05_eV_of_the_lowest_in_every_method": true, "energy_of_each_added_molecule_eV": {"from 3.64 to 5.46 per nm²": {"rev-vdW-DF2": -2.3, "r²SCAN+rVV10": -2.4, "optB88-vdW": -3.0, "BEEF-vdW": -1.4}}, "note": "An added molecule's energy is a small difference between two layers, which magnifies their errors several times."}, "structure_of_one_layer": {"molecules_per_nm²": 5.46, "cell_Å": [[3.026, -3.026, 0.0], [3.026, 3.026, 0.0], [0.0, 0.0, 48.0]], "atoms_Å": ["W 3.03 -0.00 1.00 held", "N 1.51 -1.51 1.14 held", "W 0.00 0.00 1.29 held", "W 1.51 1.51 2.96 held", "N 3.03 0.00 3.10 held", "W 1.51 -1.51 3.25 held", "W 3.04 -3.04 5.14", "N 4.53 -1.51 5.06", "W 3.03 0.01 5.38", "W 1.53 -1.54 7.03", "N 0.04 -0.00 7.33", "W 4.55 -1.48 7.17", "N 4.86 -1.84 9.38", "C 3.90 -1.54 10.46", "C 4.23 -2.31 11.75", "C 3.21 -2.10 12.87", "C 3.52 -2.93 14.11", "C 2.51 -2.76 15.25", "C 2.82 -3.62 16.47", "C 1.81 -3.46 17.61", "C 2.11 -4.33 18.83", "C 1.10 -4.18 19.96", "C 1.40 -5.05 21.18", "C 0.39 -4.90 22.31", "C 0.70 -5.77 23.53", "C -0.31 -5.61 24.67", "C -0.00 -6.47 25.89", "C -1.00 -6.30 27.03", "C -0.70 -7.16 28.26", "C -1.69 -6.95 29.40", "C -1.41 -7.81 30.63", "H 5.80 -1.45 9.58", "H 5.00 -2.86 9.31", "H 2.90 -1.81 10.08", "H 3.90 -0.45 10.63", "H 4.28 -3.39 11.50", "H 5.24 -2.03 12.10", "H 2.20 -2.36 12.50", "H 3.17 -1.03 13.14", "H 4.53 -2.67 14.48", "H 3.57 -4.00 13.83", "H 1.50 -3.02 14.87", "H 2.47 -1.70 15.54", "H 3.83 -3.36 16.85", "H 2.87 -4.68 16.17", "H 0.80 -3.71 17.23", "H 1.76 -2.40 17.91", "H 2.16 -5.39 18.52", "H 3.12 -4.08 19.21", "H 1.05 -3.12 20.27", "H 0.09 -4.43 19.58", "H 1.45 -6.11 20.87", "H 2.41 -4.80 21.56", "H 0.34 -3.84 22.62", "H -0.62 -5.15 21.93", "H 1.71 -5.52 23.91", "H 0.74 -6.83 23.22", "H -1.33 -5.85 24.29", "H -0.35 -4.54 24.97", "H 1.01 -6.23 26.26", "H 0.03 -7.54 25.59", "H -1.03 -5.23 27.33", "H -2.02 -6.53 26.66", "H 0.32 -6.94 28.61", "H -0.70 -8.23 27.96", "H -1.69 -5.88 29.69", "H -2.72 -7.16 29.04", "H -0.41 -7.58 31.05", "H -1.43 -8.88 30.39", "H -2.15 -7.63 31.43"]}, "run_times": ["rev-vdW-DF2 relaxation of a molecule in VASP, with the learned potential PET-MAD-S choosing the steps, 2 runs (58 atoms): 467 to 495 s each on 32 vCPUs (AMD EPYC).", "single points of a molecule in VASP, in rev-vdW-DF2, optB88-vdW, BEEF-vdW (58 atoms): 461 s on 32 vCPUs (AMD EPYC).", "single points of a molecule in VASP, in r²SCAN+rVV10 (58 atoms): 605 s on 32 vCPUs (AMD EPYC).", "search over packings with the learned potential PET-MAD-S and D3 (70 atoms): 253 s on 16 vCPUs (AMD EPYC).", "rev-vdW-DF2 relaxation in VASP, with the learned potential PET-MAD-S choosing the steps, 6 runs (70 to 152 atoms): 1,499 to 13,084 s each on 32 vCPUs (AMD EPYC, Intel Xeon).", "rev-vdW-DF2 relaxation in VASP, with the learned potential PET-MAD-S choosing the steps, 4 runs (12 to 36 atoms): 614 to 2,940 s each on 16 vCPUs (AMD EPYC, Intel Xeon).", "single points in VASP, in rev-vdW-DF2, optB88-vdW, BEEF-vdW, 2 runs (70 to 152 atoms): 1,923 to 8,226 s each on 32 vCPUs (AMD EPYC, Intel Xeon).", "single points in VASP, in r²SCAN+rVV10, 4 runs (12 to 152 atoms): 998 to 8,573 s each on 32 vCPUs (AMD EPYC, Intel Xeon).", "single points in VASP, in rev-vdW-DF2, with spin, 2 runs (70 to 152 atoms): 641 to 2,887 s each on 32 vCPUs (AMD EPYC).", "single points in VASP, in rev-vdW-DF2, optB88-vdW, BEEF-vdW, 2 runs (12 to 36 atoms): 1,595 to 5,775 s each on 16 vCPUs (AMD EPYC).", "search over packings with the learned potential PET-MAD-S and D3 (152 atoms): 918 s on 32 vCPUs (AMD EPYC)."]}